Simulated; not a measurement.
{"material": "Pm-3m ErMg(110) on P2₁/c As₂Se₃(010)", "family": "metals on semiconductors and insulators", "design": {"substrate": "As2Se3", "film": "ErMg", "fit": 1}, "method": "Our DFT code. r²SCAN+rVV10 with PAW at 480 eV and a dipole correction, on two stoichiometric slabs that meet at one interface, in vacuum. A metal's slab is about 12 Å thick, and another's about 18 to 22 Å, or less in the densest crystals. The learned potential PET-MAD, with D3, thins the strained film, relaxes each slab's far face, and searches the placings of a few stored endings. It moves a magnetic metal, and some other magnets, only as a whole, and those thin as a usual metal does. For up to three pairs of endings, DFT then relaxes up to 6 Å on each side of the interface, with the rest of the film rigid, and the same atoms of each slab alone. The values are those of the pair with the highest work of separation less the cost of its two cuts, which is the potential's less what the bare slabs gain in DFT. Band edges are the unstrained bulk crystals' in HSE06, plus spin–orbit shifts from r²SCAN in VASP where an element is as heavy as Cu (in a magnet, only with Se, Br, Te or I). They are lined up by the atoms' potentials in each slab's middle, and followed to the interface along any field there. Where a metal's carriers enter r²SCAN's own bands, they are read just behind the relaxed atoms. The crystals were relaxed once beforehand in VASP's r²SCAN+rVV10, and PET-MAD ranked their faces.", "check_against_measurements": {"summary": "The barriers were compared with published measurements on 249 pairs, whatever face was measured and with a pair's two barriers related by its measured gap, and were 0.45 eV off for electrons and 0.53 for holes (root mean square), with the largest misses on wide gaps. Their differences between two substrates under one metal beat predicting none, though for electrons only narrowly without the gaps of over 5 eV, but those between two metals on one substrate didn't: they were 0.44 eV off against 0.38, though 70% of those measured at 0.2 eV or more had the right sign. The works were compared with those of 62 pairs, mostly from liquid drops on ceramics or glass and then raised by 28% (the median by which the solid metals' calculated surface energies exceed their liquids' measured surface tensions), and were 0.76 J/m² too high on average, most of all on nitrides, SiC and diamond, and their differences were worse than predicting none (1.04 against 0.54 J/m²). The dipole is unchecked. Where two metals' barriers were calculated to differ by 0.65 eV or more, the measured difference was typically a third of that, so a ranking of metals is the calculation's, and may not hold in real contacts. The 25 electron barriers that were calculated at 0.6 eV or less, with 1.5 eV or more for holes, were 0.5 eV too low on average. About a fifth of the library was added after this comparison: most of its magnets, ordered alloys and semimetals, every crystal of over 24 atoms, and those with Pr, Nd or a noble gas. Eleven electron barriers with those metals, seven of them Cr's, were then 0.77 eV off, or 0.43 without Cr on BN, which was 2.2 eV too low. Three more were stopped unfinished.", "properties": {"electron barrier": {"bar": "missed, with an error in a change of substrate of 0.63 eV, against a bar of 0.40 and 1.31 for predicting no change", "least_change_taken_as_resolved": "0.65 eV"}, "hole barrier": {"bar": "missed, with an error in a change of substrate of 0.80 eV, against a bar of 0.40 and 1.71 for predicting no change", "least_change_taken_as_resolved": "0.8 eV"}}, "failed": {"a barrier's change between two metals on one substrate": "an error of 0.44 eV, against a bar of 0.40 and 0.38 for predicting no change", "work of separation": "an error in a change of 1.04 J/m², against a bar of 0.45 and 0.54 for predicting no change"}}, "known_limit": "Against measurements of liquid metals on crystals with a gap, this method's works of separation did worse than predicting no change. They are those of ideal, clean faces, and can be many times the measured ones, above all on diamond, SiC and nitrides. Where our DFT code holds a lanthanide's 4f shell in the core, it uses pslibrary's PAW files with an added f projector. That projector was set by agreement with VASP, so a repeat in VASP isn't wholly independent.", "no_result": "In the learned potential PET-MAD the two crystals' atoms mix at once, so the search found no abrupt interface.", "run_times": ["r²SCAN+rVV10 potentials and edges of a bulk crystal in our DFT code (20 atoms): 7 s on 16 vCPUs (AMD EPYC).", "HSE06 band edges of a bulk crystal in our DFT code (20 atoms): 35 s on 16 vCPUs (AMD EPYC)."]}